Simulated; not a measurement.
{"series": "Pairs of La on a site of Hf with a defect on a site of Hf in polar Hf0.5Zr0.5O2 with its cations ordered, at the charge -3", "what_changes": "the partner", "about": "These values are gathered from the members' own records, and the series may have further members that aren't given here. A pair of members is compared in the methods that have both. The methods disagree on it if two put it in opposite orders, each by more than any stated margin, and it's otherwise too close to tell if one is within that margin. Signs are counted likewise. A percentage is null where the mean size is within the margin. Agreement between methods doesn't show that they're right.", "quantities": [{"quantity": "the relaxation volume with the Fermi level tied to the valence band's edge, in Å³", "methods_and_checks": ["Plane-wave PAW DFT, from supercells' stresses, with each method on its own lattice. Against measurements, and as a share of their mean size, HSE06 missed the volumes of 12 dopants in Si, Ge, GaAs and diamond by 20% on average, the pressure shifts of 16 levels in Si, Ge, GaAs and InP by 19%, and the traceless dipoles of 6 defects in Si and diamond by 26%, with every clear sign right. Most of those levels' shifts are largely the band's own. No other host was checked, and so no oxide or nitride."], "members": [{"member": "Mg on a site of Hf", "note": "In the search this pair lay above its separated parts at every Fermi level, so it isn't bound, and would last only while they can't move.", "HSE06": 16.2, "DD-r²SCAN": 16.4, "r²SCAN": 16.5}, {"member": "Ti on a site of Hf", "note": "In the search this pair lay above its separated parts at every Fermi level, so it isn't bound, and would last only while they can't move.", "HSE06": 18.4, "DD-r²SCAN": 19.5, "r²SCAN": 18.2}], "agreement": {"margin": 0.7, "all methods": {"on_each_member's_sign": {"agree": 2, "disagree": 0}, "on_each_pair's_order": {"agree": 1, "disagree": 0}}, "DD-r²SCAN against HSE06": {"on_each_member's_sign": {"agree": 2, "disagree": 0}, "on_each_pair's_order": {"agree": 1, "disagree": 0}, "mean_difference": 0.65, "mean_absolute_difference_as_percent_of_the_mean_size": 3.8, "mean_absolute_difference_in_changes_between_members_as_percent_of_their_mean_size": 40.9}, "r²SCAN against HSE06": {"on_each_member's_sign": {"agree": 2, "disagree": 0}, "on_each_pair's_order": {"agree": 1, "disagree": 0}, "mean_difference": 0.05, "mean_absolute_difference_as_percent_of_the_mean_size": 1.4, "mean_absolute_difference_in_changes_between_members_as_percent_of_their_mean_size": 22.7}}}]}